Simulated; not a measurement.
{"formula": "Sc2MgIn5", "space_group": "Pbam", "property": "Bader charges", "method": {"name": "r²SCAN, with Bader's analysis of the density", "program": "our DFT code", "known_error": "In our tests on over 100 crystals, our DFT code's and VASP's mean charges of an element differed by 0.01 e in the median, and by about 0.3 e at most, in perchlorates, where our DFT code's match a calculation with all the electrons."}, "notes": ["Sites are numbered by element in the order of the structure's list, and are given only where an element's atoms differ by 0.05 e or more.", "A Bader charge is not an oxidation state: in a salt it's usually smaller, and in an alloy it also counts how the atoms share the space.", "Our own script averages the atoms' charges, and gives any maximum of the density on a bond between two like atoms of a non-metal or metalloid to those atoms.", "Electrons between the atoms, as in an electride, count as an atom's unless the density has a maximum there."], "values": {"mean_charges_e": {"Sc": 1.34, "Mg": 1.44, "In": -0.83}, "charges_of_unlike_sites_e": {"In1": -0.88, "In2": -0.9, "In3": -0.72}, "mean_basin_volumes_Å3": {"Sc": 13.3, "Mg": 7.5, "In": 28.6}}, "structure": {"cell": {"a": 6.289, "b": 12.583, "c": 4.477}, "sites": [["Sc", "4g", 0.2355, 0.3699, 0], ["Mg", "2b", 0, 0, 0.5], ["In", "2d", 0, 0.5, 0.5], ["In", "4g", 0.2344, 0.1188, 0], ["In", "4h", 0.0127, 0.7548, 0.5]], "relaxed_in": "r²SCAN", "starting_structure": "a guess, made by putting other elements into another crystal's structure, and relaxing or resizing it with learned potentials"}, "ground_state": {"method": "r²SCAN", "program": "our DFT code", "energy_above_hull_meV_per_atom": 0, "magnetic_order": "none"}, "run_times": {"this_property": ["Our DFT code, r²SCAN single point with Bader charges (16 atoms, 252 k-points): 23 s on 16 vCPUs (AMD EPYC)."]}}